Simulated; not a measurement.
{"property": "nucleation of a metal on a surface: a small cluster, flat against heaped", "metal": "Sn", "atoms": 3, "substrate": "Si(100)-(2×1), with one H on each dimer atom", "series": ["Sn clusters on Si(100)-(2×1), with one H on each dimer atom, by the number of atoms", "Clusters of 3 atoms on Si(100)-(2×1), with one H on each dimer atom, by the metal", "Clusters of 3 Sn atoms, by the substrate"], "slab": "The slab was cut from the bulk crystal, with 7 atomic layers and an H-capped back. The lowest 2 layers and their H are held. Its cell has 80 atoms. This is the flat monohydride, whereas a wafer that was last cleaned in HF is rougher and richer in H.", "method": "Plane-wave PAW DFT, with a dipole correction, a 2×2 k-mesh shifted off Γ and 0.03 eV of Gaussian smearing, from which the energies are extrapolated to none. r²SCAN+rVV10 (cutoff 510 eV) chose the structures. PBEsol (510 eV) and rev-vdW-DF2 (510 eV) relaxed those again wherever they give a value, with no wider search. All are on r²SCAN+rVV10's lattice. In the DFT code each final energy had a search for lower electronic states with collinear spins, which doesn't try every magnetic order. There is no spin–orbit, zero-point or thermal term, and no vibrations were calculated. The free atom is in each method's lowest state, which needn't be the real atom's.", "search": "The learned potentials PET-MAD-S v1.6.0 and PET-OMat-S v1.0.0 (with D3) and a third one relaxed 370 random, grown and altered starts, and any that split or came within 4.3 Å of its periodic image was dropped. r²SCAN+rVV10 at 450 eV on a 1×1 k-mesh shifted off Γ began to relax 22 of their low structures, and went on with 9, of which 4 had the full settings. A potential also chose some of the relaxations' steps, but every structure here ends on DFT's own forces (at most 0.06 eV/Å, or 0.08 in the other relaxed methods).", "definitions": "A cluster is heaped if an atom sits on top of others, or stands over 1.2 Å above one and clearly further from the slab, so an upright one counts. Any other is called flat, and can be tilted, puckered or even three-dimensional. Either may be a saddle. One under which a bond of the slab has parted counts apart, as reacted. Reactions, alloying and defects weren't searched for. But for their difference, the energies are of the lower of flat and heaped, and a positive binding is a gain.", "known_errors": "This method missed our own marks against measurements. In r²SCAN+rVV10, dimers' binding on metals had a median error of 47% (0.09 eV; always guessing the measured median gives 34%), too strong in 6 of 14, with the right sign in 10 of 11 changes over 0.1 eV. Lone atoms' binding, nearly all on metals, had a median error of 26% (0.53 eV; always guessing the measured median gives 15%), too strong in 21 of 26, with the right sign in 48 of 62 changes over 0.1 eV. Whether the flat cluster of six is the lower gave the observed wetting in 50 of 59 pairs, and wrongly said 'wets' in 9 and 'does not wet' in 0, while guessing that metals alone are wetted gets 50. No nitride, silica or passivated face was among these. A search of twice the effort from another seed, on 25 random pairs of this sort, ended over 0.1 eV lower for 8 of 129 structures and as much higher for 1 (by at most 1.2 eV, or 11% of that one's binding against free atoms). It found 6 forms that the first hadn't, and missed 3. With a denser mesh (and a metal one layer thicker) or a wider sheet, the binding per atom of 12 clusters of four against free atoms moved by at most 0.09 eV (2%). Heaped less flat moved by at most 0.11 eV (10% of its mean size), but for one case whose new search missed the lowest heap, by 2.0 eV.", "doubts": ["Some of these results are doubtful; see the notes after them."], "energies_eV": {"heaped less flat, for the whole cluster (positive if flat is lower)": {"r²SCAN+rVV10": -0.42, "PBEsol": -0.74, "rev-vdW-DF2": -0.5}, "binding per atom, against lone adatoms": {"r²SCAN+rVV10": 1.1, "PBEsol": 0.76, "rev-vdW-DF2": 1.04}, "binding of the last atom, against a lone adatom": {"r²SCAN+rVV10": 1.51, "PBEsol": 1.11, "rev-vdW-DF2": 1.49}, "binding per atom, against free atoms": {"r²SCAN+rVV10": 2.13, "PBEsol": 2.38, "rev-vdW-DF2": 2.18}}, "agreement_on_the_sign": {"heaped less flat, for the whole cluster (positive if flat is lower)": "all 3 methods agree", "binding per atom, against lone adatoms": "all 3 methods agree"}, "changes_of_form": ["Of the heaped structures that r²SCAN+rVV10 followed, 4 reacted with the surface. So the one that is given may be barely stable, or a saddle."], "reacted_over_the_lowest_intact_in_r²SCAN+rVV10_eV": -1.08, "structures_in_r²SCAN+rVV10": {"surface_cell_ang": [[10.87, 0.0], [0.0, 10.87]], "flat": {"shape": "planar", "raised_atoms": 0, "distances_between_neighbours_ang": [2.82, 2.84, 2.84], "each_atom's_nearest_in_the_slab_ang": ["H 3.11, H 3.54", "H 3.11, H 3.51", "H 2.94, H 2.95"], "heights_over_the_clean_slab's_highest_atom_but_H_ang": [3.98, 3.97, 3.4], "largest_move_of_a_slab_atom_but_H_ang": 0.02, "bader_charge_e": 0.08, "atoms'_Hirshfeld_moments_muB": [0.7, 0.7, 0.6], "moment_of_the_cell_muB": 2.0, "highest_filled_and_lowest_empty_level_on_the_mesh_from_the_vacuum_eV": [-5.0, -4.06], "binding_within_the_cluster_lifted_off_and_frozen_eV": 5.64, "binding_of_that_frozen_cluster_to_the_slab_eV": 0.33, "distance_to_its_periodic_image_ang": 8.2, "atoms_from_its_middle_ang": ["Sn -0.42 1.57 0.20", "Sn 1.56 -0.45 0.19", "Sn -1.14 -1.12 -0.38"], "nearest_slab_atoms_ang": ["H -2.58 0.48 -2.39", "H 0.46 -2.56 -2.39", "H 3.17 0.21 -2.39", "H 0.19 3.19 -2.39"]}, "heaped": {"shape": "planar", "raised_atoms": 1, "distances_between_neighbours_ang": [2.75, 2.75, 3.19], "each_atom's_nearest_in_the_slab_ang": ["H 2.19", "H 3.71", "H 2.19"], "heights_over_the_clean_slab's_highest_atom_but_H_ang": [2.82, 4.11, 1.98], "largest_move_of_a_slab_atom_but_H_ang": 0.08, "bader_charge_e": 0.22, "atoms'_Hirshfeld_moments_muB": [0.0, 0.0, 0.0], "moment_of_the_cell_muB": 0.0, "highest_filled_and_lowest_empty_level_on_the_mesh_from_the_vacuum_eV": [-4.94, -3.8], "binding_within_the_cluster_lifted_off_and_frozen_eV": 5.51, "binding_of_that_frozen_cluster_to_the_slab_eV": 0.88, "distance_to_its_periodic_image_ang": 7.8, "atoms_from_its_middle_ang": ["Sn 0.51 -1.68 -0.15", "Sn -0.92 0.28 1.14", "Sn 0.41 1.40 -0.99"], "nearest_slab_atoms_ang": ["H 1.62 -0.35 -1.50", "H -1.85 2.68 -1.55", "H -1.55 -3.15 -1.59", "Si 1.71 -0.80 -3.02"]}, "reacted": {"shape": "planar", "distances_between_neighbours_ang": [2.89, 2.89, 3.16], "each_atom's_nearest_in_the_slab_ang": ["H 1.96", "Si 2.74", "H 1.96"], "heights_over_the_clean_slab's_highest_atom_but_H_ang": [1.47, 2.9, 1.47], "slab_bonds_parted": {"H–Si": 1}, "largest_move_of_a_slab_atom_but_H_ang": 0.2, "bader_charge_e": 0.82, "atoms'_Hirshfeld_moments_muB": [0.0, 0.0, 0.0], "moment_of_the_cell_muB": 0.0, "highest_filled_and_lowest_empty_level_on_the_mesh_from_the_vacuum_eV": [-4.82, -3.55], "distance_to_its_periodic_image_ang": 8.5, "atoms_from_its_middle_ang": ["Sn -0.66 -1.58 -0.48", "Sn -0.92 0.92 0.95", "Sn 1.58 0.66 -0.48"], "nearest_slab_atoms_ang": ["H 0.98 -0.98 -1.37", "Si -1.01 1.01 -1.78", "H 2.17 3.44 -0.57", "H -3.44 -2.17 -0.57", "Si -1.86 -0.87 -3.11", "Si 0.87 1.86 -3.11", "H 2.53 -2.53 -0.51"]}}, "lone_adatom": {"binding_against_the_free_atom_eV": {"r²SCAN+rVV10": 1.04, "PBEsol": 1.61, "rev-vdW-DF2": 1.14}, "in_r²SCAN+rVV10": {"each_atom's_nearest_in_the_slab_ang": ["H 2.74, H 2.74, Si 2.77, Si 2.77, Si 2.94, Si 2.94, Si 2.94"], "heights_over_the_clean_slab's_highest_atom_but_H_ang": [0.35], "largest_move_of_a_slab_atom_but_H_ang": 0.16, "bader_charge_e": 0.29, "atoms'_Hirshfeld_moments_muB": [0.0], "moment_of_the_cell_muB": 0.0, "highest_filled_and_lowest_empty_level_on_the_mesh_from_the_vacuum_eV": [-4.13, -3.53]}}, "free_atom's_unpaired_electrons": {"r²SCAN+rVV10": 2.0, "PBEsol": 2.0, "rev-vdW-DF2": 2.0, "HSE06+D3(BJ)": 2.0}, "clean_slab_in_r²SCAN+rVV10": {"band_edges_from_the_vacuum_on_a_2x2_mesh_through_Gamma_eV": [-5.19, -3.77]}, "other_runs": "Those of the lone adatom, the clean slab and the other references are in this pair's record of two atoms, and each smaller cluster's in its own.", "notes_on_the_results": {"doubts": ["The lone adatom is only metastable. A separate search found one that stretches or opens a bond of the surface, and is more strongly bound by 0.67 eV in PBEsol (29% of its binding), 1.05 eV in rev-vdW-DF2 (48% of its binding) and 1.13 eV in r²SCAN+rVV10 (52% of its binding).", "With 2 and 3 Sn a reacted structure lies lower in r²SCAN+rVV10, so the intact ones that the energies use are only metastable.", "The program questioned the state or energy of the free atom in PBEsol (fractionally_occupied_shell) and the free atom in rev-vdW-DF2 (fractionally_occupied_shell)."]}, "run_times": ["relaxations with a learned potential, and not DFT, 4 runs (83 atoms): 1 to 20 s each on one shared H100.", "search for a cluster's structures on the learned potential PET-MAD-S v1.6.0 (83 atoms): 333 s on 8 vCPUs (Intel Xeon).", "search for a cluster's structures on the learned potential PET-OMat-S v1.0.0 (83 atoms): 244 s on 8 vCPUs (Intel Xeon).", "r²SCAN+rVV10 points of a first look at a cluster, in the DFT code, 11 runs (83 atoms): 57 to 228 s each on 8 vCPUs (AMD EPYC, AMD EPYC 9755, Intel Xeon).", "r²SCAN+rVV10 points of a first look at a cluster (first steps chosen on PET-MAD-S v1.6.0, corrected to them), in the DFT code, 7 runs (83 atoms): 66 to 219 s each on 8 vCPUs (AMD EPYC, AMD EPYC 9755, Intel Xeon).", "r²SCAN+rVV10 points of a first look at a cluster (first steps chosen on PET-OMat-S v1.0.0, corrected to them), in the DFT code, 4 runs (83 atoms): 72 to 213 s each on 8 vCPUs (AMD EPYC 9755, Intel Xeon).", "r²SCAN+rVV10 points that relax a cluster, in the DFT code, 4 runs (83 atoms): 24 to 562 s each on 8 vCPUs (AMD EPYC, Intel Xeon).", "r²SCAN+rVV10 points that relax a cluster, with the search for lower states, in the DFT code, 4 runs (83 atoms): 112 to 445 s each on 16 vCPUs (AMD EPYC, Intel Xeon).", "PBEsol points that relax a cluster, with the search for lower states, in the DFT code, 2 runs (83 atoms): 161 to 350 s each on 16 vCPUs (Intel Xeon).", "rev-vdW-DF2 points that relax a cluster, with the search for lower states, in the DFT code, 2 runs (83 atoms): 171 to 682 s each on 16 vCPUs (Intel Xeon).", "r²SCAN+rVV10 single points of a cluster lifted off its slab, with the search for lower states, in the DFT code, 2 runs (3 atoms): 43 to 120 s each on 8 vCPUs (AMD EPYC, AMD EPYC 9755)."]}